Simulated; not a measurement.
{"material": "Fd-3m ZrW₂(100) on Fd-3m Si(100)", "family": "metals on semiconductors and insulators", "design": {"substrate": "Si", "film": "ZrW2", "fit": 1}, "method": "One abrupt interface between two stoichiometric slabs in vacuum, at 0 K, with the film strained to the substrate. Indices are on the axes of each space group's standard setting. Each crystal was relaxed beforehand in r²SCAN+rVV10 in VASP. The learned potential PET-MAD ranked its faces and endings, and with D3 chose the arrangement, and but for magnetic metals and some other magnets set the film's thinning and inner displacements and each slab's far face, which DFT holds as they are. r²SCAN+rVV10 in our DFT code (PAW, 480 eV, dipole correction) relaxed up to 6 Å on each side of the interface, and the same atoms of each slab alone, for up to three pairs of endings. The values are those of the pair with the highest work of separation less the cost of its two cuts, which is the potential's less what the bare slabs gain in DFT. Band edges are those of the unstrained bulk crystals in HSE06, plus any spin–orbit shift from r²SCAN in VASP, lined up by the atoms' potentials in each slab's middle, and followed to the interface along any field there.", "check_against_measurements": {"summary": "The barriers were compared with published measurements on 249 pairs, whatever face was measured and with a pair's two barriers related by its measured gap, and were 0.45 eV off for electrons and 0.53 for holes (root mean square), with the largest misses on wide gaps. Their differences between two substrates under one metal beat predicting none, though for electrons only narrowly without the gaps of over 5 eV, but those between two metals on one substrate didn't: they were 0.44 eV off against 0.38, though 70% of those measured at 0.2 eV or more had the right sign. The works were compared with those of 62 pairs, mostly from liquid drops on ceramics or glass and then raised by 28% (the median by which the solid metals' calculated surface energies exceed their liquids' measured surface tensions), and were 0.76 J/m² too high on average, most of all on nitrides, SiC and diamond, and their differences were worse than predicting none (1.04 against 0.54 J/m²). The dipole is unchecked. Where two metals' barriers were calculated to differ by 0.65 eV or more, the measured difference was typically a third of that, so a ranking of metals is the calculation's, and may not hold in real contacts. The 25 electron barriers that were calculated at 0.6 eV or less, with 1.5 eV or more for holes, were 0.5 eV too low on average. About a fifth of the library was added after this comparison: most of its magnets, ordered alloys and semimetals, every crystal of over 24 atoms, and those with Pr, Nd or a noble gas. Eleven electron barriers with those metals, seven of them Cr's, were then 0.77 eV off, or 0.43 without Cr on BN, which was 2.2 eV too low. Three more were stopped unfinished.", "properties": {"electron barrier": {"bar": "missed, with an error in a change of substrate of 0.63 eV, against a bar of 0.40 and 1.31 for predicting no change", "least_change_taken_as_resolved": "0.65 eV"}, "hole barrier": {"bar": "missed, with an error in a change of substrate of 0.80 eV, against a bar of 0.40 and 1.71 for predicting no change", "least_change_taken_as_resolved": "0.8 eV"}}, "failed": {"a barrier's change between two metals on one substrate": "an error of 0.44 eV, against a bar of 0.40 and 0.38 for predicting no change", "work of separation": "an error in a change of 1.04 J/m², against a bar of 0.45 and 0.54 for predicting no change"}}, "known_limit": "Against measurements of liquid metals on crystals with a gap, this method's works of separation did worse than predicting no change. They are those of ideal, clean faces, and can be many times the measured ones, above all on diamond, SiC and nitrides. Our DFT code often warns that a k-mesh, which is shifted off Γ, lacks the crystal's symmetry. For 107 bulk crystals with that warning, the HSE06 gaps were within 0.1 eV of VASP's. Its effect on the slabs is untested.", "warnings": ["Nothing tests how far the two crystals would react in time, or whether this interface could be grown. Other faces, endings or oxygen contents can give very different values."], "caution": "Some of these results are doubtful; see the notes after them.", "substrate": {"formula": "Si", "space_group": "Fd-3m", "lattice_lengths_A": [5.431, 5.431, 5.431], "face": "(100)", "cells_in_the_ending": 1, "outer_planes_before_relaxing": "Si, Si at 1.4 Å, Si at 2.7 Å", "hse06_gap_eV": 1.12, "r2scan_rvv10_gap_without_spin_orbit_coupling_eV": 0.72, "spin_orbit_coupling_included": false, "bare_ionisation_energy_eV": 5.28, "bare_electron_affinity_eV": 4.17}, "film": {"formula": "ZrW2", "space_group": "Fd-3m", "lattice_lengths_A": [7.607, 7.607, 7.607], "face": "(100)", "cells_in_the_ending": 1, "outer_planes_before_relaxing": "W₂, Zr at 1.0 Å, W₂ at 1.9 Å, Zr at 2.9 Å", "on_the_relaxed_bare_face": "each element's outermost atom lies at a depth of 0.0 Å for W and 0.8 Å for Zr", "note": "The lattice lengths are the unstrained crystal's, and the bare levels the strained film's.", "bare_work_function_eV": 4.18}, "fit": "1 cell of ZrW₂(100) on 2 of Si(100), with [01-1] along [001], in 29.5 Å² and 59 atoms; the film is strained by +1.0% and +1.0% in the plane and −0.8% along its normal", "values": {"electron_barrier_eV": 0.31, "hole_barrier_eV": 0.81, "work_of_separation_J_per_m2": 4.45, "shortest_distance_across_A": 2.48, "interface_dipole_eV": -0.29}, "standard_errors": {}, "definitions": {"electron_barrier_eV": "The substrate's conduction edge less the Fermi level.", "hole_barrier_eV": "The Fermi level less the substrate's valence edge.", "work_of_separation_J_per_m2": "The energy to part the interface into two relaxed slabs, with the film still strained.", "shortest_distance_across_A": "The shortest distance between an atom of the substrate and one of the film.", "interface_dipole_eV": "How far joining raises the film's levels against the substrate's, from where a common vacuum level puts them."}, "search": ["the learned potential PET-MAD, with D3's dispersion, relaxed 32 placings of 2 pairs of endings, and has a work of separation of 4.62 J/m² for this one", "Si ends, before relaxing and in one cell of its face, in Si, Si at 1.4 Å, Si at 2.7 Å", "ZrW₂ ends, before relaxing and in one cell of its face, in W₂, Zr at 1.0 Å, W₂ at 1.9 Å, Zr at 2.9 Å", "the far face of Si, away from the interface, is capped with hydrogen, which the count of atoms includes"], "other_endings": ["in the same DFT with ZrW₂ ending in Zr, W₂ at 1.0 Å, Zr at 1.9 Å, W₂ at 2.9 Å, which ranks 0.33 J/m² behind: electron barrier 0.41 eV, hole barrier 0.71 eV, dipole −0.96 eV and work of separation 4.13 J/m², with a bare work function of 3.61 eV for ZrW₂ and W–Si nearest across (its joined cell's furthest atom, of Si, moved 0.53 Å; less sure, for states deep in a bare slab's gap)"], "bonding": "shortest distance across 2.48 Å (W–Si, the film's atom first); contacts within 1.17 times their covalent radii and 0.7 Å of both atoms' shortest: W–Si 37.3 per nm² at 2.48–2.92 Å, Zr–Si 13.6 per nm² at 2.70–3.03 Å", "structure": {"cell_A": [[3.84, 3.84, 0.0], [-3.84, 3.84, 0.0], [0.0, 0.0, 50.4]], "symbols": "Si Si Si Si Si Si Si Si Si Si Si Si Si Si Si Si Si H H Si Si Si Si Si Si Si Si Si Si Si Si Si Si Si Si Si H H Zr W W Zr W W Zr W W Zr W W Zr W W Zr W W Zr W W", "substrate_atoms": 38, "positions_from_the_learned_potential_A": [[1.92, 2.22, 8.81], [-0.0, 1.9, 10.1], [0.0, 7.66, 11.46], [-1.92, 3.84, 12.81], [-1.92, 5.76, 14.17], [0.0, 1.92, 15.52], [0.0, 0.0, 16.88], [-1.92, 3.84, 18.24], [-1.92, 5.76, 19.6], [0.0, 1.92, 20.95], [-3.84, 3.84, 22.31], [-1.92, 3.84, 23.67], [-1.92, 5.76, 25.03], [0.0, 2.0, 26.36], [3.79, 3.87, 27.57], [-2.08, 3.8, 29.06], [-0.18, 6.09, 29.53], [1.91, 3.69, 8.58], [-1.92, 5.5, 7.43], [-1.92, 2.22, 8.81], [-0.0, 5.74, 10.1], [0.0, 3.82, 11.46], [1.92, 3.84, 12.81], [1.92, 5.76, 14.17], [0.0, 5.76, 15.52], [0.0, 3.84, 16.88], [1.92, 3.84, 18.24], [-1.92, 1.92, 19.6], [0.0, 5.76, 20.95], [0.0, 3.84, 22.31], [1.92, 3.84, 23.67], [1.92, 5.76, 25.03], [-0.0, 5.7, 26.39], [0.02, 3.83, 27.88], [2.08, 4.01, 29.25], [0.68, 1.35, 30.64], [-1.93, 3.69, 8.58], [1.92, 5.5, 7.43], [-1.02, 3.05, 42.97], [-0.07, 0.16, 42.19], [1.87, 2.1, 42.2], [0.9, 4.97, 41.32], [-0.06, 2.09, 40.38], [-1.98, 4.01, 40.38], [2.82, 3.05, 39.45], [-0.06, 4.01, 38.5], [-1.99, 2.08, 38.5], [0.9, 1.13, 37.56], [-0.06, 5.93, 36.61], [1.86, 4.01, 36.61], [-1.03, 3.05, 35.67], [-0.06, 0.16, 34.73], [1.86, 2.09, 34.72], [0.88, 4.97, 33.76], [-0.08, 2.12, 32.91], [-1.99, 4.03, 32.82], [2.79, 3.06, 31.93], [-0.05, 3.93, 30.79], [-1.96, 2.03, 30.92]], "relaxed_positions_A": [[1.92, 2.22, 8.81], [-0.0, 1.9, 10.1], [0.0, 7.66, 11.46], [-1.92, 3.84, 12.81], [-1.92, 5.76, 14.17], [0.0, 1.92, 15.52], [0.0, 0.0, 16.88], [-1.92, 3.84, 18.24], [-1.92, 5.76, 19.6], [0.0, 1.92, 20.95], [-3.84, 3.84, 22.31], [-1.92, 3.84, 23.67], [-1.92, 5.76, 25.03], [0.01, 2.02, 26.37], [3.76, 3.89, 27.59], [-2.06, 3.79, 29.08], [-0.12, 6.1, 29.55], [1.91, 3.69, 8.58], [-1.92, 5.5, 7.43], [-1.92, 2.22, 8.81], [-0.0, 5.74, 10.1], [0.0, 3.82, 11.46], [1.92, 3.84, 12.81], [1.92, 5.76, 14.17], [0.0, 5.76, 15.52], [0.0, 3.84, 16.88], [1.92, 3.84, 18.24], [-1.92, 1.92, 19.6], [0.0, 5.76, 20.95], [0.0, 3.84, 22.31], [1.92, 3.84, 23.67], [1.92, 5.76, 25.03], [-0.01, 5.72, 26.4], [0.02, 3.84, 27.88], [2.08, 3.99, 29.28], [0.7, 1.29, 30.71], [-1.93, 3.69, 8.58], [1.92, 5.5, 7.43], [-1.01, 3.08, 42.99], [-0.06, 0.19, 42.22], [1.89, 2.13, 42.23], [0.91, 5.0, 41.35], [-0.05, 2.12, 40.41], [-1.97, 4.04, 40.41], [2.83, 3.08, 39.48], [-0.04, 4.04, 38.53], [-1.97, 2.11, 38.53], [0.91, 1.16, 37.58], [-0.05, 5.96, 36.64], [1.87, 4.04, 36.64], [-1.02, 3.08, 35.7], [-0.05, 0.19, 34.76], [1.88, 2.12, 34.75], [0.91, 5.0, 33.79], [-0.07, 2.14, 32.94], [-1.97, 4.03, 32.87], [2.79, 3.08, 31.96], [-0.05, 3.95, 30.81], [-1.94, 2.03, 30.98]], "largest_force_eV_per_A": 0.021}, "notes_on_the_results": {"warnings": ["Alone, the slab of Si has states deep in its gap, as a face that isn't fully reconstructed does. Its bare levels, the dipole and the work may therefore be far from a real surface's, and so may the line-up where the crystals hardly bond.", "The joined cell has rearranged, moving an atom of Si in Si by 2.7 Å, and another search could end elsewhere.", "The crystals have begun to react or mix, and the values include that. These atoms have lost at least half of their shortest bonds to their own crystal, and are bonded to the other: 1 Si of Si (from Si to W)."]}, "run_times": ["structure search with the learned potential PET-MAD and D3 (59 atoms): 124 s on 16 vCPUs (Intel Xeon).", "r²SCAN+rVV10 potentials and edges of a bulk crystal in our DFT code (2 atoms): 5 s on 16 vCPUs (Intel Xeon).", "HSE06 band edges of a bulk crystal in our DFT code (2 atoms): 6 s on 16 vCPUs (Intel Xeon).", "r²SCAN+rVV10 relaxation of a slab in our DFT code, 5 runs (21 to 59 atoms): 78 to 146 s each on 16 vCPUs (Intel Xeon).", "r²SCAN+rVV10 single point of a slab in our DFT code, 5 runs (21 to 59 atoms): 36 to 205 s each on 16 vCPUs (Intel Xeon)."]}